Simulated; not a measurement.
{"series": "Adsorption of the hydrogen halides on fluorinated MgO(111), with 13.1 bridging F per nm²", "what_changes": "the halogen", "about": "These values are gathered from the members' own records, and the series may have further members that aren't given here. A pair of members is compared in the methods that have both. The methods disagree on it if two put it in opposite orders, each by more than any stated margin, and it's otherwise too close to tell if one is within that margin. Signs are counted likewise. A percentage is null where the mean size is within the margin. Agreement between methods doesn't show that they're right.", "quantities": [{"quantity": "adsorption energy, in eV", "methods_and_checks": ["Plane-wave PAW DFT, with one adsorbate in a periodic slab's cell. A learned potential proposed the poses, r²SCAN+rVV10 relaxed the best, and the other functionals took its lowest structure, which they relaxed again on metals and left as it was elsewhere, so another form may be lower in them. Each value is for the lowest structure found in which the adsorbate stays whole, counted from the clean slab and the free adsorbate, and is negative for binding. A member that reacted in every start, or in effect in its lowest structure, is missing. Reactions weren't searched for and no barrier was calculated, so a member with no remark on a lower product may be only metastable too. Members can also differ in their cell, as each one's coverage shows, and unlike surfaces in their slab's thickness and in how fully they're ended."], "members": [{"member": "HF", "note": "1.1 per nm²; hydrogen-bonded; its class is unchecked against measurements", "r²SCAN+rVV10": -0.16, "rev-vdW-DF2": -0.12, "RPBE-D3": -0.15, "HSE06-D3": -0.16, "ωB97M-V": -0.13}, {"member": "HCl", "note": "1.1 per nm²; hydrogen-bonded; its class is unchecked against measurements", "r²SCAN+rVV10": -0.14, "rev-vdW-DF2": -0.12, "RPBE-D3": -0.17, "HSE06-D3": -0.19, "ωB97M-V": -0.12}, {"member": "HBr", "note": "1.1 per nm²; hydrogen-bonded; its class is unchecked against measurements", "r²SCAN+rVV10": -0.14, "rev-vdW-DF2": -0.12, "RPBE-D3": -0.19, "HSE06-D3": -0.22, "ωB97M-V": -0.13}], "agreement": {"margin": 0.05, "all methods": {"on_each_member's_sign": {"agree": 3, "disagree": 0}, "on_each_pair's_order": {"agree": 0, "disagree": 0, "too_close_to_tell": 3}}, "rev-vdW-DF2 against r²SCAN+rVV10": {"on_each_member's_sign": {"agree": 3, "disagree": 0}, "on_each_pair's_order": {"agree": 0, "disagree": 0, "too_close_to_tell": 3}, "mean_difference": 0.0267, "mean_absolute_difference_as_percent_of_the_mean_size": 18.2, "mean_absolute_difference_in_changes_between_members_as_percent_of_their_mean_size": null}, "RPBE-D3 against r²SCAN+rVV10": {"on_each_member's_sign": {"agree": 3, "disagree": 0}, "on_each_pair's_order": {"agree": 0, "disagree": 0, "too_close_to_tell": 3}, "mean_difference": -0.0233, "mean_absolute_difference_as_percent_of_the_mean_size": 20.5, "mean_absolute_difference_in_changes_between_members_as_percent_of_their_mean_size": null}, "HSE06-D3 against r²SCAN+rVV10": {"on_each_member's_sign": {"agree": 3, "disagree": 0}, "on_each_pair's_order": {"agree": 0, "disagree": 0, "too_close_to_tell": 3}, "mean_difference": -0.0433, "mean_absolute_difference_as_percent_of_the_mean_size": 29.5, "mean_absolute_difference_in_changes_between_members_as_percent_of_their_mean_size": null}, "ωB97M-V against r²SCAN+rVV10": {"on_each_member's_sign": {"agree": 3, "disagree": 0}, "on_each_pair's_order": {"agree": 0, "disagree": 0, "too_close_to_tell": 3}, "mean_difference": 0.02, "mean_absolute_difference_as_percent_of_the_mean_size": 13.6, "mean_absolute_difference_in_changes_between_members_as_percent_of_their_mean_size": null}}}]}